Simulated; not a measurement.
{"formula": "Fr5H3I2", "space_group": "C2/m", "property": "orbital make-up of the electronic states", "method": {"name": "r²SCAN+rVV10, with Löwdin's projections of the states", "program": "our DFT code", "known_error": "In our tests on 61 crystals, our DFT code and VASP agreed within 0.05 eV on a centre and 1 point on a share nine times in ten, but another choice of orbitals often changes a share by 10 to 60% of itself, and typically moves a centre by 0.1 eV, or by 0.3 for an early metal's d and 0.7 for a metal's p."}, "notes": ["Our DFT code projects the states on free atoms' orbitals, made orthogonal by Löwdin's method, and our own script averages over energy, so counts and shares are approximate.", "A shell's centre is the mean energy of the middle 80% of its filled states, over all its element's atoms, and its marks are the means around their 10% and 90% points. Its count includes its share of the bonds, so a formally empty shell has one too.", "Energies are from the valence-band top, and states are counted down to −12 eV, or −17 for I 5p. A shell may have gaps between its marks, so its centre is a mean and needn't be a level. Weight in a distant band can pull a mark far out, and the centre too.", "The shares of the highest filled and the lowest empty state are means over any states that are degenerate with them. Those within 0.3 eV can differ, since a flatter band nearby can outweigh that state.", "These states are calculated without spin–orbit coupling, which would split I 5p.", "The remaining notes are on the crystal's structure and ground state.", "Nearly all the compounds of Fr from which the hull is built are copies of like elements' compounds, so a missing competing phase is likelier than usual.", "The gap in r²SCAN+rVV10 is typically 20 to 30% too narrow, by our tests."], "caution": "Some of these results are doubtful; see the notes after them.", "structure": {"cell": {"a": 17.253, "b": 5.032, "c": 12.265, "beta": 124.65}, "sites": [["Fr", "2a", 0, 0, 0], ["Fr", "4i", 0.0725, 0, 0.4073], ["Fr", "4i", 0.3105, 0, 0.1801], ["H", "2d", 0, 0.5, 0.5], ["H", "4i", 0.1173, 0, 0.8792], ["I", "4i", 0.3256, 0, 0.7288]], "relaxed_in": "r²SCAN+rVV10", "starting_structure": "a guess, made by putting other elements into another crystal's structure, with its cell estimated from like compounds, by learned potentials and a fit to DFT's volumes"}, "values": {"filled_shells": {"H 1s": {"electrons_per_atom": 1.6, "centre_eV": -0.42, "lower_mark_eV": -1.4, "upper_mark_eV": -0.1}, "I 5p": {"electrons_per_atom": 5.7, "centre_eV": -2.13, "lower_mark_eV": -2.4, "upper_mark_eV": -1.9}}, "shares_within_0.3_eV_of_the_valence_band_top_percent": {"H 1s": 82, "I 5p": 2, "the rest": 16}, "shares_within_0.3_eV_of_the_conduction_band_bottom_percent": {"H 1s": 2, "I 5p": 1, "the rest": 97}, "shares_of_the_highest_filled_state_percent": {"H 1s": 86, "I 5p": 2, "the rest": 12}, "shares_of_the_lowest_empty_state_percent": {"I 5p": 1, "the rest": 99}}, "ground_state": {"method": "r²SCAN+rVV10", "program": "our DFT code", "energy_above_hull_meV_per_atom": 37, "magnetic_order": "none"}, "notes_on_the_results": {"notes": ["The rest of the states lies in shells that aren't named, such as most elements' outer s, or in no orbital, as between the atoms. At the conduction-band bottom it is so large that the named shells are a poor description. Most metals' empty p shells aren't projected on, so their neighbours' counts and shares take in part of that weight."]}, "run_times": {"this_property": ["Our DFT code, r²SCAN+rVV10 single point with density of states (10 atoms, 6×6×6 k-mesh, 12×12×12 k-mesh for the density of states): 4.2 min on 16 vCPUs (Intel Xeon)."]}}